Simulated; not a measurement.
{"material": "Pm-3m SrTiO₃(110) on R3c BiAlO₃(11-20)", "family": "junctions of semiconductors and insulators", "design": {"substrate": "BiAlO3", "film": "SrTiO3", "fit": 1}, "method": "One abrupt interface between two stoichiometric slabs in vacuum, at 0 K, with the film strained to the substrate. Indices are on the axes of each space group's standard setting. Each crystal was relaxed beforehand in r²SCAN+rVV10 in VASP. The learned potential PET-MAD ranked its faces and endings, and with D3 chose the arrangement, and but for magnetic metals and some other magnets set the film's thinning and inner displacements and each slab's far face, which DFT holds as they are. r²SCAN+rVV10 in our DFT code (PAW, 480 eV, dipole correction) relaxed up to 6 Å on each side of the interface, and the same atoms of each slab alone, for up to three pairs of endings. The values are those of the pair with the highest work of separation less the cost of its two cuts, which is the potential's less what the bare slabs gain in DFT. Band edges are those of the unstrained bulk crystals in HSE06, plus any spin–orbit shift, lined up by the atoms' potentials in each slab's middle, and followed to the interface along any field there. The spin–orbit shifts of BiAlO₃ are HSE06's own, on that build. They're how far the whole zone's edges move, against the mean potential, when the coupling is turned on. The spin–orbit shifts of SrTiO₃ are from r²SCAN in VASP.", "check_against_measurements": {"summary": "The valence offsets were compared with published measurements on 103 pairs, whatever face was measured, and the conduction offsets on 40, many of them derived from measured gaps. They were 0.91 and 0.93 eV off (root mean square). Half of the valence offsets were within 0.38 eV, but 19 missed by over 1 eV, and the worst by 3.9 eV. Sorted afterwards, those with a face that is said to be made neutral by a partly filled plane, or with a warning of a field, did no better than predicting no change, and those with a gap of over 6 eV were about 1.2 eV off. The work and the dipole are unchecked. About a fifth of the library was added after this comparison: most of its magnets, ordered alloys and semimetals, every crystal of over 24 atoms, and those with Pr, Nd or a noble gas.", "properties": {"valence offset": {"bar": "missed, with a mean error in a change of 0.92 eV, against a bar of 0.35 and 1.76 for predicting no change", "least_change_taken_as_resolved": "0.95 eV"}, "conduction offset": {"bar": "missed, with a mean error in a change of 0.70 eV, against a bar of 0.35 and 1.42 for predicting no change", "least_change_taken_as_resolved": "0.95 eV"}}}, "known_limit": "Our DFT code often warns that a k-mesh, which is shifted off Γ, lacks the crystal's symmetry. For 107 bulk crystals with that warning, the HSE06 gaps were within 0.1 eV of VASP's. Its effect on the slabs is untested.", "warnings": ["Nothing tests how far the two crystals would react in time, or whether this interface could be grown. Other faces, endings or oxygen contents can give very different values."], "caution": "Some of these results are doubtful; see the notes after them.", "substrate": {"formula": "BiAlO3", "space_group": "R3c", "lattice_lengths_A": [5.351, 5.351, 13.242], "face": "(11-20)", "cells_in_the_ending": 1, "outer_planes_before_relaxing": "O₂, Bi₂Al₂O at 1.4 Å, O at 1.7 Å, O₄ at 2.8 Å (the cut goes through a plane of O₄, and leaves it partly filled, with O₂)", "on_the_relaxed_bare_face": "each element's outermost atom lies at a depth of 0.0 Å for O, 0.8 Å for Bi and 1.4 Å for Al", "hse06_gap_eV": 3.56, "r2scan_rvv10_gap_without_spin_orbit_coupling_eV": 3.33, "spin_orbit_coupling_included": true, "bare_ionisation_energy_eV": null, "bare_electron_affinity_eV": null}, "film": {"formula": "SrTiO3", "space_group": "Pm-3m", "lattice_lengths_A": [3.902, 3.902, 3.902], "face": "(110)", "cells_in_the_ending": 1, "outer_planes_before_relaxing": "O, SrTiO at 1.4 Å, O₂ at 2.8 Å (the cut goes through a plane of O₂, and leaves it partly filled, with O)", "on_the_relaxed_bare_face": "each element's outermost atom lies at a depth of 0.0 Å for O, 1.0 Å for Ti and 1.1 Å for Sr", "note": "The lattice lengths are the unstrained crystal's, and the bare levels the strained film's.", "hse06_gap_eV": 3.34, "r2scan_rvv10_gap_without_spin_orbit_coupling_eV": 2.27, "spin_orbit_coupling_included": true, "bare_ionisation_energy_eV": 7.44, "bare_electron_affinity_eV": 4.1}, "fit": "2 cells of SrTiO₃(110) on 1 of BiAlO₃(11-20), with [1-10] along [1-10-1], in 40.9 Å² and 140 atoms; the film is strained by −2.0% and −3.0% in the plane and +1.7% along its normal", "values": {"valence_offset_eV": -0.07, "conduction_offset_eV": -0.29, "work_of_separation_J_per_m2": null, "shortest_distance_across_A": 1.9, "interface_dipole_eV": null, "alignment": "between types I and II, as the two valence edges are nearly level"}, "standard_errors": {"work_of_separation_J_per_m2": null, "interface_dipole_eV": null, "shortest_distance_across_A": 0.02}, "definitions": {"valence_offset_eV": "The film's valence edge less the substrate's.", "conduction_offset_eV": "The film's conduction edge less the substrate's.", "work_of_separation_J_per_m2": "The energy to part the interface into two relaxed slabs, with the film still strained.", "shortest_distance_across_A": "The shortest distance between an atom of the substrate and one of the film.", "interface_dipole_eV": "How far joining raises the film's levels against the substrate's, from where a common vacuum level puts them.", "standard_errors": "Rough allowances for tied endings, a field in a slab, charge in r²SCAN's bands or a semimetal's gap on the k-mesh. They aren't statistical, and leave out the method's own error."}, "search": ["BiAlO₃ ends, before relaxing and in one cell of its face, in O₂, Bi₂Al₂O at 1.4 Å, O at 1.7 Å, O₄ at 2.8 Å (the cut goes through a plane of O₄, and leaves it partly filled, with O₂)", "SrTiO₃ ends, before relaxing and in one cell of its face, in O, SrTiO at 1.4 Å, O₂ at 2.8 Å (the cut goes through a plane of O₂, and leaves it partly filled, with O)"], "other_endings": null, "bonding": "shortest distance across 1.90 Å (Ti–O, the film's atom first); contacts within 1.17 times their covalent radii and 0.7 Å of both atoms' shortest: Ti–O 4.9 per nm² at 1.90–1.93 Å, O–Al 4.9 per nm² at 1.92 Å, O–Bi 4.9 per nm² at 2.33–2.50 Å, Sr–O 7.3 per nm² at 2.56–3.04 Å", "structure": {"cell_A": [[5.388, 0.0, 0.0], [0.073, 7.593, 0.0], [0.0, 0.0, 51.2]], "symbols": "O O O Bi Bi Al Al O O O O O O Bi Bi Al Al O O O O O O Bi Bi Al Al O O O O O O Bi Bi Al Al O O O O O O Bi Bi Al Al O O O O O O Bi Bi Al Al O O O O O O Bi Bi Al Al O O O O Sr Ti O O O Sr Ti O O O Sr Ti O O O Sr Ti O O O Sr Ti O O O Sr Ti O O O Sr Ti O O O Sr Ti O O O Sr Ti O O O Sr Ti O O O Sr Ti O O O Sr Ti O O O Sr Ti O O O Sr Ti O O", "substrate_atoms": 70, "positions_from_the_learned_potential_A": [[1.52, 5.85, 6.79], [2.09, 2.39, 6.61], [3.32, 0.11, 7.47], [0.17, 0.0, 7.85], [0.89, 3.89, 7.4], [2.9, 6.04, 8.05], [3.02, 1.84, 8.0], [2.83, 4.23, 8.31], [4.53, 1.93, 8.99], [1.7, 6.45, 9.32], [4.52, 6.17, 9.11], [1.82, 1.91, 9.36], [0.56, 4.07, 10.31], [2.76, 3.93, 10.61], [2.68, 0.22, 10.75], [0.26, 2.15, 10.48], [0.34, 5.93, 10.56], [0.4, 0.29, 10.91], [1.91, 5.86, 11.8], [4.4, 2.4, 11.86], [1.73, 2.33, 11.96], [4.62, 5.86, 12.08], [3.15, 0.26, 13.06], [0.06, 0.04, 13.27], [0.1, 3.84, 13.27], [3.06, 5.91, 13.27], [3.02, 2.12, 13.27], [3.19, 4.06, 13.48], [4.58, 2.07, 14.46], [1.71, 6.17, 14.54], [4.41, 6.17, 14.67], [1.89, 2.07, 14.76], [0.5, 4.06, 15.73], [2.79, 3.84, 15.95], [2.76, 0.04, 15.95], [0.33, 2.12, 15.95], [0.37, 5.91, 15.95], [0.46, 0.26, 16.16], [1.92, 5.86, 17.13], [4.37, 2.37, 17.22], [1.68, 2.37, 17.35], [4.62, 5.86, 17.43], [3.15, 0.26, 18.41], [0.06, 0.04, 18.62], [0.1, 3.84, 18.62], [3.06, 5.91, 18.62], [3.02, 2.12, 18.62], [3.19, 4.06, 18.84], [4.58, 2.07, 19.83], [1.72, 6.17, 19.9], [4.42, 6.17, 20.03], [1.88, 2.07, 20.09], [0.52, 4.06, 21.11], [2.8, 3.84, 21.3], [2.76, 0.06, 21.29], [0.35, 2.11, 21.29], [0.39, 5.92, 21.28], [0.47, 0.26, 21.53], [1.95, 5.86, 22.48], [4.44, 2.34, 22.61], [1.72, 2.36, 22.67], [4.66, 5.85, 22.79], [3.16, 0.25, 23.73], [0.04, 0.08, 23.93], [0.08, 3.89, 23.92], [3.05, 5.92, 23.99], [3.01, 2.13, 23.99], [3.24, 4.06, 24.14], [1.73, 6.07, 25.27], [1.82, 2.06, 25.4], [4.06, 2.16, 44.59], [3.0, 4.05, 43.45], [0.09, 2.15, 43.58], [0.56, 4.05, 43.77], [1.81, 2.16, 42.18], [4.54, 2.15, 42.01], [0.36, 4.05, 40.66], [3.0, 2.15, 40.72], [3.1, 4.05, 40.71], [4.41, 2.15, 39.3], [1.71, 2.15, 39.3], [3.08, 4.05, 37.9], [0.37, 2.15, 37.9], [0.38, 4.05, 37.9], [1.71, 2.15, 36.5], [4.41, 2.15, 36.5], [0.38, 4.05, 35.09], [3.06, 2.15, 35.09], [3.08, 4.05, 35.09], [4.41, 2.15, 33.69], [1.71, 2.15, 33.69], [3.08, 4.05, 32.29], [0.37, 2.15, 32.29], [0.38, 4.05, 32.29], [1.72, 2.12, 30.91], [4.41, 2.11, 30.88], [0.39, 4.05, 29.52], [3.07, 2.16, 29.48], [3.09, 4.05, 29.63], [4.37, 2.23, 28.07], [1.67, 2.29, 28.14], [3.08, 4.03, 26.71], [0.43, 2.11, 26.67], [0.31, 4.05, 26.51], [4.47, 2.02, 25.23], [4.1, 5.95, 44.59], [2.96, 0.26, 43.45], [0.13, 5.94, 43.58], [0.53, 0.25, 43.77], [1.85, 5.95, 42.18], [4.58, 5.95, 42.01], [0.32, 0.25, 40.66], [3.03, 5.95, 40.72], [3.07, 0.25, 40.71], [4.44, 5.95, 39.3], [1.75, 5.95, 39.3], [3.04, 0.25, 37.9], [0.4, 5.95, 37.9], [0.35, 0.25, 37.9], [1.75, 5.95, 36.5], [4.44, 5.95, 36.5], [0.35, 0.25, 35.09], [3.1, 5.95, 35.09], [3.04, 0.25, 35.09], [4.44, 5.95, 33.69], [1.75, 5.95, 33.69], [3.04, 0.25, 32.29], [0.4, 5.95, 32.29], [0.35, 0.25, 32.29], [1.73, 5.98, 30.88], [4.42, 6.0, 30.91], [0.35, 0.25, 29.51], [3.11, 5.93, 29.48], [3.01, 0.25, 29.39], [4.46, 5.86, 28.12], [1.76, 5.82, 28.07], [3.05, 0.25, 26.75], [0.44, 5.94, 26.68], [0.37, 0.26, 26.91], [4.39, 6.16, 25.34]], "relaxed_positions_A": [[1.52, 5.85, 6.79], [2.09, 2.39, 6.61], [3.32, 0.11, 7.47], [0.17, 0.0, 7.85], [0.89, 3.89, 7.4], [2.9, 6.04, 8.05], [3.02, 1.84, 8.0], [2.83, 4.23, 8.31], [4.53, 1.93, 8.99], [1.7, 6.45, 9.32], [4.52, 6.17, 9.11], [1.82, 1.91, 9.36], [0.56, 4.07, 10.31], [2.76, 3.93, 10.61], [2.68, 0.22, 10.75], [0.26, 2.15, 10.48], [0.34, 5.93, 10.56], [0.4, 0.29, 10.91], [1.91, 5.86, 11.8], [4.4, 2.4, 11.86], [1.73, 2.33, 11.96], [4.62, 5.86, 12.08], [3.15, 0.26, 13.06], [0.06, 0.04, 13.27], [0.1, 3.84, 13.27], [3.06, 5.91, 13.27], [3.02, 2.12, 13.27], [3.19, 4.06, 13.48], [4.58, 2.07, 14.46], [1.71, 6.17, 14.54], [4.41, 6.17, 14.67], [1.89, 2.07, 14.76], [0.5, 4.06, 15.73], [2.79, 3.84, 15.95], [2.76, 0.04, 15.95], [0.33, 2.12, 15.95], [0.37, 5.91, 15.95], [0.46, 0.26, 16.16], [1.92, 5.86, 17.13], [4.37, 2.37, 17.22], [1.68, 2.37, 17.35], [4.62, 5.86, 17.43], [3.15, 0.26, 18.41], [0.06, 0.04, 18.62], [0.1, 3.84, 18.62], [3.06, 5.91, 18.62], [3.02, 2.12, 18.62], [3.19, 4.06, 18.84], [4.59, 2.07, 19.82], [1.71, 6.18, 19.89], [4.42, 6.17, 20.03], [1.89, 2.06, 20.1], [0.52, 4.06, 21.09], [2.8, 3.84, 21.31], [2.76, 0.06, 21.3], [0.35, 2.12, 21.3], [0.39, 5.91, 21.29], [0.48, 0.26, 21.53], [1.96, 5.85, 22.47], [4.43, 2.35, 22.61], [1.73, 2.37, 22.67], [4.67, 5.85, 22.8], [3.15, 0.25, 23.73], [0.04, 0.07, 23.96], [0.07, 3.88, 23.94], [3.04, 5.92, 24.0], [3.0, 2.13, 24.0], [3.24, 4.06, 24.17], [1.71, 6.08, 25.27], [1.8, 2.06, 25.41], [4.05, 2.16, 44.62], [2.99, 4.05, 43.48], [0.08, 2.15, 43.6], [0.55, 4.05, 43.79], [1.8, 2.16, 42.2], [4.53, 2.15, 42.04], [0.35, 4.05, 40.69], [2.99, 2.15, 40.75], [3.09, 4.05, 40.74], [4.4, 2.15, 39.33], [1.7, 2.15, 39.33], [3.07, 4.05, 37.93], [0.36, 2.15, 37.93], [0.37, 4.05, 37.93], [1.7, 2.15, 36.52], [4.4, 2.15, 36.52], [0.37, 4.05, 35.12], [3.05, 2.15, 35.12], [3.07, 4.05, 35.12], [4.4, 2.15, 33.72], [1.7, 2.15, 33.72], [3.07, 4.05, 32.32], [0.36, 2.15, 32.32], [0.37, 4.05, 32.32], [1.71, 2.12, 30.93], [4.4, 2.1, 30.9], [0.37, 4.05, 29.54], [3.06, 2.16, 29.51], [3.08, 4.05, 29.64], [4.36, 2.23, 28.09], [1.65, 2.3, 28.15], [3.06, 4.03, 26.73], [0.41, 2.12, 26.7], [0.29, 4.05, 26.5], [4.46, 2.0, 25.24], [4.09, 5.95, 44.62], [2.95, 0.26, 43.48], [0.12, 5.94, 43.6], [0.52, 0.25, 43.79], [1.84, 5.95, 42.2], [4.57, 5.95, 42.04], [0.31, 0.25, 40.69], [3.02, 5.95, 40.75], [3.06, 0.25, 40.74], [4.43, 5.95, 39.33], [1.74, 5.95, 39.33], [3.03, 0.25, 37.93], [0.39, 5.95, 37.93], [0.34, 0.25, 37.93], [1.74, 5.95, 36.52], [4.43, 5.95, 36.52], [0.34, 0.25, 35.12], [3.09, 5.95, 35.12], [3.03, 0.25, 35.12], [4.43, 5.95, 33.72], [1.74, 5.95, 33.72], [3.03, 0.25, 32.32], [0.39, 5.95, 32.32], [0.34, 0.25, 32.32], [1.72, 5.98, 30.9], [4.41, 6.0, 30.93], [0.34, 0.26, 29.53], [3.1, 5.93, 29.51], [2.99, 0.25, 29.4], [4.45, 5.86, 28.14], [1.75, 5.81, 28.08], [3.03, 0.25, 26.77], [0.42, 5.94, 26.71], [0.36, 0.25, 26.92], [4.38, 6.18, 25.36]], "largest_force_eV_per_A": 0.077}, "notes_on_the_results": {"warnings": ["BiAlO₃'s bare levels, and so the dipole, are those of its partly filled plane, and may be far from a real surface's. So may the line-up, where the crystals hardly bond.", "In the slab of SrTiO₃, the elements' potentials have shifted from the bulk's by amounts that differ by 0.28 eV, and their mean places its edges.", "SrTiO₃'s bare levels, and so the dipole, are those of its partly filled plane, and may be far from a real surface's. So may the line-up, where the crystals hardly bond.", "The comparison with measurements had no search of the whole zone, and took every spin–orbit shift from r²SCAN, so it doesn't test how the edges of BiAlO₃ are found here.", "Another pair of endings ties with the first, in this ranking or in the potential's alone, so its values could have come first."], "why_null": "Values of bare_ionisation_energy_eV, bare_electron_affinity_eV, work_of_separation_J_per_m2, interface_dipole_eV and other_endings that aren't known to be sound are left out."}, "run_times": ["structure search with the learned potential PET-MAD and D3 (140 atoms): 605 s on 16 vCPUs (AMD EPYC).", "r²SCAN+rVV10 potentials and edges of a bulk crystal in our DFT code, 2 runs (5 to 10 atoms): 4 to 5 s each on 16 vCPUs (AMD EPYC).", "HSE06 band edges of a bulk crystal in our DFT code, 2 runs (5 to 10 atoms): 5 to 10 s each on 16 vCPUs (AMD EPYC, Intel Xeon).", "r²SCAN+rVV10 relaxation of a slab in our DFT code, 7 runs (70 to 140 atoms): 38 to 444 s each on 16 vCPUs (AMD EPYC, Intel Xeon).", "r²SCAN+rVV10 single point of a slab in our DFT code, 7 runs (70 to 140 atoms): 31 to 255 s each on 16 vCPUs (AMD EPYC, Intel Xeon).", "HSE06 band edges of BiAlO₃, at listed points and over the zone, in our DFT code (10 atoms): 27 s on 16 vCPUs (AMD EPYC).", "HSE06 band edges of BiAlO₃ over the zone, without and with spin–orbit coupling, each started from r²SCAN, in our DFT code (10 atoms): 549 s on 16 vCPUs (Intel Xeon).", "HSE06 band edges of SrTiO₃, at listed points and over the zone, in our DFT code (5 atoms): 12 s on 16 vCPUs (Intel Xeon)."]}